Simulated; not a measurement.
{"formula": "Zr2Mn2Sn", "space_group": "Cmmm", "property": "magnetocrystalline anisotropy and orbital moments", "method": {"name": "r²SCAN with spin–orbit coupling, in the projected form, by second variation, summed by tetrahedra", "program": "dft", "known_error": "On 20 ferromagnetic metals in our tests, given their measured structures and orders, it had the measured easy direction for 16 and the anisotropy constant within a factor of two for 10, but another order can reverse its sign. r²SCAN has no unique form for spins that can tilt. On 60 random magnets with small cells, in the DFT code but with smearing, older PAW data and coarser k-meshes, the spin–orbit part in its multicollinear form, which we trust less, differed from the projected form's by a median of 21%, and had the other sign for 6. In the projected form, second variation came within 10% of self-consistent runs for 56 of the 58 of those that had both."}, "notes": ["These values belong to the calculated collinear order, which may well not be the real one, and another order would have others.", "The anisotropy is for 0 K, and includes the dipolar energy. We haven't tested the orbital moments against measurements.", "The remaining notes are on the crystal's structure and ground state.", "r²SCAN can give a metal moments that are too large, or that the real one lacks, and can choose the wrong order.", "r²SCAN's large moments on Mn made several metals' volumes over 5% too large in our tests."], "caution": "The crystal's structure or ground state is in some doubt; see the notes after the results.", "structure": {"cell": {"a": 4.288, "b": 14.003, "c": 3.235}, "sites": [["Zr", "4i", 0, 0.1201, 0], ["Mn", "4j", 0, 0.2977, 0.5], ["Sn", "2c", 0.5, 0, 0.5]], "relaxed_in": "r²SCAN", "starting_structure": "a guess, made by putting other elements into a structure that a learned potential had relaxed, and scaling its cell"}, "values": {"anisotropy_constant_MJ_per_m3": 0.34, "anisotropy_energy_meV_per_magnetic_atom": 0.1, "easy_axis": "c", "hard_axis": "[1 −0.22 0]", "direction_is_clear_of_the_k_point_error": true, "orbital_moments_μB": {"spins along c": {"Mn": 0.007}, "spins along [1 0.42 0]": {"Mn": 0.002}}}, "ground_state": {"method": "r²SCAN", "program": "dft", "energy_above_hull_meV_per_atom": 179, "magnetic_order": "antiferromagnetic"}, "notes_on_the_results": {"notes": ["In the calculated order, spins are opposed in half of the Mn–Mn pairs at 2.53 Å and in none at 3.24 Å. The real crystal's pattern can be another.", "Spin–orbit coupling is added to the collinear state by second variation. In r²SCAN the spin moments within atomic spheres are Zr ±0.08, Mn ±3.47 μB.", "The easiest direction is c. Spins along [1 0.42 0] cost 0.104 meV per magnetic atom more, and along [1 −0.22 0], the hardest, 0.266. The barrier between the first two is K = 0.344 MJ/m³, to within about 0.013 from the k-points and how they are summed. The order has less symmetry than the crystal, and this is for the domain whose spins are reversed by the shortest step along [1 −1 0] and kept by that along [110].", "In meV per magnetic atom, the energy along [1 0.42 0] less that along c is made of +0.097 from spin–orbit coupling in second variation with smearing, +0.003 from removing the smearing and +0.004 from the dipolar fields between the atoms (without a sample's shape). Half the change in each element's spin–orbit energy is Zr +0.063, Mn +0.056, Sn −0.020. That splits what two elements cause together equally between them, and would add up to the first part if second order were exact.", "Orbital moments are means over a site's atoms, projected on orthogonalised (Löwdin) atomic orbitals, in second variation, and positive where parallel to the atom's spin.", "The dipolar part is summed over the spin density of the run without spin–orbit coupling. It leaves out each atom's field on itself, taking an atom to be all the points that lie nearest to it. With touching spheres as the atoms, it would be +0.003 meV per magnetic atom, in place of +0.004.", "In its projected form, r²SCAN sees the spin density only along the direction that is being tested, so a tilt of the spins away from that direction has no exchange field.", "The finest k-mesh has 1,600 points. The directions' energies are summed on it by tetrahedra, which have no smearing but converge more slowly with the k-mesh. The density, the spin and orbital moments and the elements' shares have a Gaussian smearing of 0.1 eV. The PAW data and the cutoff, of 528 eV, are the defaults of the DFT code.", "The remaining notes are on the crystal's structure and ground state.", "Another structure of this formula, one built by analogy in space group P4/mbm, lies 69 meV per atom below the crystal.", "In its magnetic order, a distortion strains the crystal by up to 1.3% and shifts atoms by up to 0.06 Å, which is averaged out in the structure that is given."]}, "run_times": {"this_property": ["r²SCAN single point (10 atoms, 200 k-points, spin-polarised): 19 s on 8 vCPUs (Intel Xeon).", "NumPy and SciPy, dipolar sum over the spin density: 3 s on 8 vCPUs (Intel Xeon).", "r²SCAN single point with force-theorem magnetic anisotropy, continued from the converged state (10 atoms, 200 k-points, 1,600-point k-mesh for the non-self-consistent bands, spin-polarised): 4.2 min on 8 vCPUs (Intel Xeon).", "Together these used 37 vCPU-minutes."]}}